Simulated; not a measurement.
{"series": "HfSi (FeB type) with any excess held in solution", "what_changes": "the composition", "about": "These values are gathered from the members' own records, and the series may have further members that aren't given here. A pair of members is compared in the methods that have both. The methods disagree on it if two put it in opposite orders, each by more than any stated margin, and it's otherwise too close to tell if one is within that margin. Signs are counted likewise. A percentage is null where the mean size is within the margin. Agreement between methods doesn't show that they're right.", "quantities": [{"quantity": "the activation energy for carrying Hf through the bulk, in the direction where it's least, in eV", "methods_and_checks": ["Plane-wave DFT, on the structures of each member's meta-GGA, which began from a learned potential's search. PBEsol and RPBE are single points. An activation energy is the slope of the net transport's Arrhenius plot at 300 °C, with dilute defects in equilibrium, and includes their formation. In a compound a tracer's can be lower. This method missed its lab check. The main method differed from the measured values of 12 energies of vacancies' formation and migration by 12% on average; 5 elements' activation energies of self-diffusion by 3% on average; 5 elements' diffusion coefficients at high temperatures by a factor of 6.9 on average (all too low); 7 tracers' activation energies in compounds by 27% on average (5 too high); and 4 tracers' diffusion coefficients in compounds by a factor of 110 on average (all too low). Those are in Al, Co, Cu, Mo, MoSi2, Ni2Si, Ni3Al, NiAl, TiAl and W, and we found no firm value for Ru, Rh or Ir. Only the compounds' tracers were outside our limits. Compounds were taken as exactly stoichiometric, though a slight excess of one element can move their energies by more than these misses."], "members": [{"member": "0.2 at.% more Si", "note": "For the Hf vacancy: The potential's search left paths untried or unsettled that might be lower along a and along c. For the Si antisite with a vacancy: The potential's search left paths untried or unsettled that might be lower.", "r²SCAN": 3.14, "PBEsol": 3.51, "RPBE": 3.07}, {"member": "stoichiometric", "note": "For the divacancy: The potential's search left paths untried or unsettled that might be lower along a and along c.", "r²SCAN": 5.68, "PBEsol": 5.76, "RPBE": 5.14}, {"member": "0.2 at.% more Hf", "r²SCAN": 1.93, "PBEsol": 1.89, "RPBE": 1.53}], "agreement": {"margin": 0.05, "all methods": {"on_each_member's_sign": {"agree": 3, "disagree": 0}, "on_each_pair's_order": {"agree": 3, "disagree": 0}}, "PBEsol against r²SCAN": {"on_each_member's_sign": {"agree": 3, "disagree": 0}, "on_each_pair's_order": {"agree": 3, "disagree": 0}, "mean_difference": 0.137, "mean_absolute_difference_as_percent_of_the_mean_size": 4.6, "mean_absolute_difference_in_changes_between_members_as_percent_of_their_mean_size": 10.9}, "RPBE against r²SCAN": {"on_each_member's_sign": {"agree": 3, "disagree": 0}, "on_each_pair's_order": {"agree": 3, "disagree": 0}, "mean_difference": -0.337, "mean_absolute_difference_as_percent_of_the_mean_size": 9.4, "mean_absolute_difference_in_changes_between_members_as_percent_of_their_mean_size": 12.5}}}, {"quantity": "the activation energy for carrying Si through the bulk, in the direction where it's least, in eV", "methods_and_checks": ["Plane-wave DFT, on the structures of each member's meta-GGA, which began from a learned potential's search. PBEsol and RPBE are single points. An activation energy is the slope of the net transport's Arrhenius plot at 300 °C, with dilute defects in equilibrium, and includes their formation. In a compound a tracer's can be lower. This method missed its lab check. The main method differed from the measured values of 12 energies of vacancies' formation and migration by 12% on average; 5 elements' activation energies of self-diffusion by 3% on average; 5 elements' diffusion coefficients at high temperatures by a factor of 6.9 on average (all too low); 7 tracers' activation energies in compounds by 27% on average (5 too high); and 4 tracers' diffusion coefficients in compounds by a factor of 110 on average (all too low). Those are in Al, Co, Cu, Mo, MoSi2, Ni2Si, Ni3Al, NiAl, TiAl and W, and we found no firm value for Ru, Rh or Ir. Only the compounds' tracers were outside our limits. Compounds were taken as exactly stoichiometric, though a slight excess of one element can move their energies by more than these misses."], "members": [{"member": "0.2 at.% more Si", "note": "For the Hf vacancy: The potential's search left paths untried or unsettled that might be lower along a and along c. For the Si antisite with a vacancy: The potential's search left paths untried or unsettled that might be lower.", "r²SCAN": 3.14, "PBEsol": 3.51, "RPBE": 3.07}, {"member": "stoichiometric", "note": "For the divacancy: The potential's search left paths untried or unsettled that might be lower along a and along c.", "r²SCAN": 3.22, "PBEsol": 3.21, "RPBE": 2.84}, {"member": "0.2 at.% more Hf", "r²SCAN": 1.17, "PBEsol": 1.18, "RPBE": 0.88}], "agreement": {"margin": 0.05, "all methods": {"on_each_member's_sign": {"agree": 3, "disagree": 0}, "on_each_pair's_order": {"agree": 2, "disagree": 1}}, "PBEsol against r²SCAN": {"on_each_member's_sign": {"agree": 3, "disagree": 0}, "on_each_pair's_order": {"agree": 2, "disagree": 1}, "mean_difference": 0.123, "mean_absolute_difference_as_percent_of_the_mean_size": 5.2, "mean_absolute_difference_in_changes_between_members_as_percent_of_their_mean_size": 18.5}, "RPBE against r²SCAN": {"on_each_member's_sign": {"agree": 3, "disagree": 0}, "on_each_pair's_order": {"agree": 2, "disagree": 1}, "mean_difference": -0.247, "mean_absolute_difference_as_percent_of_the_mean_size": 9.8, "mean_absolute_difference_in_changes_between_members_as_percent_of_their_mean_size": 15.1}}}, {"quantity": "the activation energy for carrying whole formula units through the bulk, in the direction where it's least, in eV", "methods_and_checks": ["Plane-wave DFT, on the structures of each member's meta-GGA, which began from a learned potential's search. PBEsol and RPBE are single points. An activation energy is the slope of the net transport's Arrhenius plot at 300 °C, with dilute defects in equilibrium, and includes their formation. In a compound a tracer's can be lower. This method missed its lab check. The main method differed from the measured values of 12 energies of vacancies' formation and migration by 12% on average; 5 elements' activation energies of self-diffusion by 3% on average; 5 elements' diffusion coefficients at high temperatures by a factor of 6.9 on average (all too low); 7 tracers' activation energies in compounds by 27% on average (5 too high); and 4 tracers' diffusion coefficients in compounds by a factor of 110 on average (all too low). Those are in Al, Co, Cu, Mo, MoSi2, Ni2Si, Ni3Al, NiAl, TiAl and W, and we found no firm value for Ru, Rh or Ir. Only the compounds' tracers were outside our limits. Compounds were taken as exactly stoichiometric, though a slight excess of one element can move their energies by more than these misses."], "members": [{"member": "0.2 at.% more Si", "note": "For the Hf vacancy: The potential's search left paths untried or unsettled that might be lower along a and along c. For the Si antisite with a vacancy: The potential's search left paths untried or unsettled that might be lower.", "r²SCAN": 3.95, "PBEsol": 4.5, "RPBE": 3.82}, {"member": "stoichiometric", "note": "For the divacancy: The potential's search left paths untried or unsettled that might be lower along a and along c.", "r²SCAN": 5.68, "PBEsol": 5.76, "RPBE": 5.14}, {"member": "0.2 at.% more Hf", "r²SCAN": 1.93, "PBEsol": 1.89, "RPBE": 1.53}], "agreement": {"margin": 0.05, "all methods": {"on_each_member's_sign": {"agree": 3, "disagree": 0}, "on_each_pair's_order": {"agree": 3, "disagree": 0}}, "PBEsol against r²SCAN": {"on_each_member's_sign": {"agree": 3, "disagree": 0}, "on_each_pair's_order": {"agree": 3, "disagree": 0}, "mean_difference": 0.197, "mean_absolute_difference_as_percent_of_the_mean_size": 5.8, "mean_absolute_difference_in_changes_between_members_as_percent_of_their_mean_size": 15.7}, "RPBE against r²SCAN": {"on_each_member's_sign": {"agree": 3, "disagree": 0}, "on_each_pair's_order": {"agree": 3, "disagree": 0}, "mean_difference": -0.357, "mean_absolute_difference_as_percent_of_the_mean_size": 9.3, "mean_absolute_difference_in_changes_between_members_as_percent_of_their_mean_size": 10.9}}}]}